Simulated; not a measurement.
{"series": "The (100) films of Al (fcc)", "what_changes": "the thickness", "about": "These values are gathered from the members' own records, and the series may have further members that aren't given here. A pair of members is compared in the methods that have both. The methods disagree on it if two put it in opposite orders, each by more than any stated margin, and it's otherwise too close to tell if one is within that margin. Signs are counted likewise. A percentage is null where the mean size is within the margin. Agreement between methods doesn't show that they're right.", "quantities": [{"quantity": "the ballistic conductance per area along [011], in 1/(fΩ m²)", "methods_and_checks": ["Plane-wave DFT in VASP, for perfect, free-standing cuts through the crystal, relaxed in r²SCAN in their shortest repeat, and scaled to each other method's lattice. Sizes are nominal. The ballistic conductance counts the open channels at 300 K, and isn't a resistivity. It hasn't been checked against measurements."], "members": [{"member": "0.40 nm, of Al2", "r²SCAN": 1.67, "PBEsol": 1.64, "RPBE": 1.61}, {"member": "0.80 nm, of Al4", "r²SCAN": 1.48, "PBEsol": 1.51, "RPBE": 1.49}, {"member": "1.20 nm, of Al6", "r²SCAN": 1.32, "PBEsol": 1.38, "RPBE": 1.35}, {"member": "1.79 nm, of Al9", "r²SCAN": 1.32, "PBEsol": 1.38, "RPBE": 1.35}, {"member": "2.99 nm, of Al15", "r²SCAN": 1.28, "PBEsol": 1.35, "RPBE": 1.33}], "agreement": {"margin": 0.04, "all methods": {"on_each_member's_sign": {"agree": 5, "disagree": 0}, "on_each_pair's_order": {"agree": 7, "disagree": 0, "too_close_to_tell": 3}}, "PBEsol against r²SCAN": {"on_each_member's_sign": {"agree": 5, "disagree": 0}, "on_each_pair's_order": {"agree": 7, "disagree": 0, "too_close_to_tell": 3}, "mean_difference": 0.038, "mean_absolute_difference_as_percent_of_the_mean_size": 3.5, "mean_absolute_difference_in_changes_between_members_as_percent_of_their_mean_size": 24.5}, "RPBE against r²SCAN": {"on_each_member's_sign": {"agree": 5, "disagree": 0}, "on_each_pair's_order": {"agree": 7, "disagree": 0, "too_close_to_tell": 3}, "mean_difference": 0.012, "mean_absolute_difference_as_percent_of_the_mean_size": 2.5, "mean_absolute_difference_in_changes_between_members_as_percent_of_their_mean_size": 25.5}}}, {"quantity": "the ballistic conductance per area along [001], in 1/(fΩ m²)", "methods_and_checks": ["Plane-wave DFT in VASP, for perfect, free-standing cuts through the crystal, relaxed in r²SCAN in their shortest repeat, and scaled to each other method's lattice. Sizes are nominal. The ballistic conductance counts the open channels at 300 K, and isn't a resistivity. It hasn't been checked against measurements."], "members": [{"member": "0.40 nm, of Al2", "r²SCAN": 1.77, "PBEsol": 1.72, "RPBE": 1.7}, {"member": "0.80 nm, of Al4", "r²SCAN": 1.56, "PBEsol": 1.58, "RPBE": 1.55}, {"member": "1.20 nm, of Al6", "r²SCAN": 1.38, "PBEsol": 1.43, "RPBE": 1.39}, {"member": "1.79 nm, of Al9", "r²SCAN": 1.41, "PBEsol": 1.45, "RPBE": 1.42}, {"member": "2.99 nm, of Al15", "r²SCAN": 1.36, "PBEsol": 1.42, "RPBE": 1.39}], "agreement": {"margin": 0.04, "all methods": {"on_each_member's_sign": {"agree": 5, "disagree": 0}, "on_each_pair's_order": {"agree": 7, "disagree": 0, "too_close_to_tell": 3}}, "PBEsol against r²SCAN": {"on_each_member's_sign": {"agree": 5, "disagree": 0}, "on_each_pair's_order": {"agree": 7, "disagree": 0, "too_close_to_tell": 3}, "mean_difference": 0.024, "mean_absolute_difference_as_percent_of_the_mean_size": 2.9, "mean_absolute_difference_in_changes_between_members_as_percent_of_their_mean_size": 25.0}, "RPBE against r²SCAN": {"on_each_member's_sign": {"agree": 5, "disagree": 0}, "on_each_pair's_order": {"agree": 7, "disagree": 0, "too_close_to_tell": 3}, "mean_difference": -0.006, "mean_absolute_difference_as_percent_of_the_mean_size": 1.7, "mean_absolute_difference_in_changes_between_members_as_percent_of_their_mean_size": 22.0}}}, {"quantity": "the excess energy over the bulk and any surplus element, for the nominal surface, as a mean of both faces, in J/m²", "methods_and_checks": ["Plane-wave DFT in VASP, for perfect, free-standing cuts through the crystal, relaxed in r²SCAN in their shortest repeat, and scaled to each other method's lattice. Sizes are nominal. The ballistic conductance counts the open channels at 300 K, and isn't a resistivity. It hasn't been checked against measurements."], "members": [{"member": "0.40 nm, of Al2", "r²SCAN": 1.14, "PBEsol": 1.15, "RPBE": 0.93}, {"member": "0.80 nm, of Al4", "r²SCAN": 1.1, "PBEsol": 1.1, "RPBE": 0.87}, {"member": "1.20 nm, of Al6", "r²SCAN": 1.07, "PBEsol": 1.08, "RPBE": 0.85}, {"member": "1.79 nm, of Al9", "r²SCAN": 1.1, "PBEsol": 1.1, "RPBE": 0.88}, {"member": "2.99 nm, of Al15", "r²SCAN": 1.07, "PBEsol": 1.09, "RPBE": 0.86}], "agreement": {"margin": 0.03, "all methods": {"on_each_member's_sign": {"agree": 5, "disagree": 0}, "on_each_pair's_order": {"agree": 4, "disagree": 0, "too_close_to_tell": 6}}, "PBEsol against r²SCAN": {"on_each_member's_sign": {"agree": 5, "disagree": 0}, "on_each_pair's_order": {"agree": 4, "disagree": 0, "too_close_to_tell": 6}, "mean_difference": 0.008, "mean_absolute_difference_as_percent_of_the_mean_size": 0.7, "mean_absolute_difference_in_changes_between_members_as_percent_of_their_mean_size": 29.4}, "RPBE against r²SCAN": {"on_each_member's_sign": {"agree": 5, "disagree": 0}, "on_each_pair's_order": {"agree": 4, "disagree": 0, "too_close_to_tell": 6}, "mean_difference": -0.218, "mean_absolute_difference_as_percent_of_the_mean_size": 19.9, "mean_absolute_difference_in_changes_between_members_as_percent_of_their_mean_size": 29.4}}}]}